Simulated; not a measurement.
{"series": "Defects between the sites in zinc-blende GaAs, at the charge -1", "what_changes": "the guest", "about": "These values are gathered from the members' own records, and the series may have further members that aren't given here. A pair of members is compared in the methods that have both. The methods disagree on it if two put it in opposite orders, each by more than any stated margin, and it's otherwise too close to tell if one is within that margin. Signs are counted likewise. A percentage is null where the mean size is within the margin. Agreement between methods doesn't show that they're right.", "quantities": [{"quantity": "the relaxation volume with the Fermi level tied to the valence band's edge, in Å³", "methods_and_checks": ["Plane-wave PAW DFT, from supercells' stresses, with each method on its own lattice. Against measurements, and as a share of their mean size, HSE06 missed the volumes of 12 dopants in Si, Ge, GaAs and diamond by 20% on average, the pressure shifts of 16 levels in Si, Ge, GaAs and InP by 19%, and the traceless dipoles of 6 defects in Si and diamond by 26%, with every clear sign right. Most of those levels' shifts are largely the band's own. No other host was checked, and so no oxide or nitride."], "members": [{"member": "an interstitial As", "HSE06": 27.6, "DD-r²SCAN": 28.4, "r²SCAN": 28.7}, {"member": "an interstitial H", "HSE06": 3.1, "DD-r²SCAN": 3.1, "r²SCAN": 3.0}, {"member": "an interstitial Ir", "HSE06": 17.0, "DD-r²SCAN": 17.7, "r²SCAN": 18.3}, {"member": "an interstitial N", "HSE06": 10.6, "DD-r²SCAN": 10.7, "r²SCAN": 11.0}, {"member": "an interstitial Rh", "HSE06": 10.7, "DD-r²SCAN": 11.1, "r²SCAN": 11.4}], "agreement": {"margin": 0.7, "all methods": {"on_each_member's_sign": {"agree": 5, "disagree": 0}, "on_each_pair's_order": {"agree": 9, "disagree": 0, "too_close_to_tell": 1}}, "DD-r²SCAN against HSE06": {"on_each_member's_sign": {"agree": 5, "disagree": 0}, "on_each_pair's_order": {"agree": 9, "disagree": 0, "too_close_to_tell": 1}, "mean_difference": 0.4, "mean_absolute_difference_as_percent_of_the_mean_size": 2.9, "mean_absolute_difference_in_changes_between_members_as_percent_of_their_mean_size": 4.0}, "r²SCAN against HSE06": {"on_each_member's_sign": {"agree": 5, "disagree": 0}, "on_each_pair's_order": {"agree": 9, "disagree": 0, "too_close_to_tell": 1}, "mean_difference": 0.68, "mean_absolute_difference_as_percent_of_the_mean_size": 5.2, "mean_absolute_difference_in_changes_between_members_as_percent_of_their_mean_size": 6.3}}}]}